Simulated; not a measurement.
{"property": "nucleation of a metal on a surface: a small cluster, flat against heaped", "metal": "Mn", "atoms": 2, "substrate": "monolayer MoTe₂", "series": ["Mn clusters on monolayer MoTe₂, by the number of atoms", "Clusters of 2 atoms on monolayer MoTe₂, by the metal", "Clusters of 2 Mn atoms, by the substrate"], "slab": "It's one free-standing layer. Its cell has 48 atoms.", "method": "Plane-wave PAW DFT, with a dipole correction, a 2×2 k-mesh and 0.03 eV of Gaussian smearing, from which the energies are extrapolated to none. r²SCAN+rVV10 (cutoff 510 eV) chose the structures. PBEsol (420 eV) and rev-vdW-DF2 (420 eV) relaxed those again wherever they give a value, with no wider search. Each of these has its own lattice constant. HSE06+D3(BJ) (420 eV) gives single points on r²SCAN+rVV10's structures. In the DFT code each final energy had a search for lower electronic states with collinear spins, which doesn't try every magnetic order. There is no spin–orbit, zero-point or thermal term, and no vibrations were calculated. The free atom is in each method's lowest state, which needn't be the real atom's.", "search": "The learned potentials PET-MAD-S v1.6.0 and PET-OMat-S v1.0.0 (with D3) and a third one relaxed 406 random, grown and altered starts, some of them as deep as the lone adatom, and any that split or came within 4.3 Å of its periodic image was dropped. r²SCAN+rVV10 at 450 eV on a 1×1 k-mesh shifted off Γ began to relax 13 of their low structures, and went on with 4, of which 3 had the full settings. A potential also chose some of the relaxations' steps, but every structure here ends on DFT's own forces (at most 0.06 eV/Å, or 0.08 in the other relaxed methods).", "definitions": "A cluster is heaped if an atom sits on top of others, or stands over 1.2 Å above one and clearly further from the slab, so an upright one counts. Any other is called flat, and can be tilted, puckered or even three-dimensional. Either may be a saddle. One under which a bond of the slab has parted counts apart, as reacted. Reactions, alloying and defects weren't searched for. But for their difference, the energies are of the lower of flat and heaped, and a positive binding is a gain.", "known_errors": "This method missed our own marks against measurements. In r²SCAN+rVV10, dimers' binding on metals had a median error of 47% (0.09 eV; always guessing the measured median gives 34%), too strong in 6 of 14, with the right sign in 10 of 11 changes over 0.1 eV. Lone atoms' binding, nearly all on metals, had a median error of 26% (0.53 eV; always guessing the measured median gives 15%), too strong in 21 of 26, with the right sign in 48 of 62 changes over 0.1 eV. Whether the flat cluster of six is the lower gave the observed wetting in 50 of 59 pairs, and wrongly said 'wets' in 9 and 'does not wet' in 0, while guessing that metals alone are wetted gets 50. No nitride, silica or passivated face was among these. A search of twice the effort from another seed, on 25 random pairs of this sort, ended over 0.1 eV lower for 8 of 129 structures and as much higher for 1 (by at most 1.2 eV, or 11% of that one's binding against free atoms). It found 6 forms that the first hadn't, and missed 3. With a denser mesh (and a metal one layer thicker) or a wider sheet, the binding per atom of 12 clusters of four against free atoms moved by at most 0.09 eV (2%). Heaped less flat moved by at most 0.11 eV (10% of its mean size), but for one case whose new search missed the lowest heap, by 2.0 eV.", "doubts": ["Some of these results are doubtful; see the notes after them."], "note": "Its flat form's atoms differ in height by 1.9 Å, so that form isn't a level layer. Its heaped form reaches 1.6 Å deeper than the flat one, into the surface or a hollow of it, and so isn't a mound on top.", "energies_eV": {"heaped less flat, for the whole cluster (positive if flat is lower)": {"r²SCAN+rVV10": 1.01, "HSE06+D3(BJ)": 1.83}, "binding per atom, against lone adatoms": {"r²SCAN+rVV10": -0.73, "HSE06+D3(BJ)": -0.5}, "binding of the last atom, against a lone adatom": {"r²SCAN+rVV10": -1.46, "HSE06+D3(BJ)": -1.01}, "binding per atom, against free atoms": {"r²SCAN+rVV10": 1.69, "HSE06+D3(BJ)": 1.29}}, "agreement_on_the_sign": {"heaped less flat, for the whole cluster (positive if flat is lower)": "all 2 methods agree", "binding per atom, against lone adatoms": "all 2 methods agree"}, "changes_of_form": ["In PBEsol the flat cluster reacted with the surface.", "In rev-vdW-DF2 the flat cluster reacted with the surface.", "The methods' values for the flat cluster are of unlike magnetic states, whose atoms' moments sum to 0.7 μB in r²SCAN+rVV10, 0.0 μB in PBEsol, 0.0 μB in rev-vdW-DF2 and 7.4 μB in HSE06+D3(BJ)."], "reacted_over_the_lowest_intact_in_r²SCAN+rVV10_eV": -2.39, "structures_in_r²SCAN+rVV10": {"surface_cell_ang": [[14.16, 0.0], [7.08, 12.26]], "flat": {"shape": "a line", "raised_atoms": 0, "distances_between_neighbours_ang": [2.57], "each_atom's_nearest_in_the_slab_ang": ["Mo 2.46, Mo 2.46, Mo 2.49, Te 2.64, Te 2.80, Te 2.81", "Mo 2.49, Te 2.50, Te 2.50, Te 2.54"], "heights_over_the_clean_slab's_highest_atom_but_H_ang": [-1.31, 0.54], "largest_move_of_a_slab_atom_but_H_ang": 0.58, "bader_charge_e": 0.98, "atoms'_Hirshfeld_moments_muB": [2.8, -3.4], "moment_of_the_cell_muB": 0.0, "highest_filled_and_lowest_empty_level_on_the_mesh_from_the_vacuum_eV": [-4.37, -3.76], "binding_within_the_cluster_lifted_off_and_frozen_eV": 0.61, "binding_of_that_frozen_cluster_to_the_slab_eV": 2.77, "distance_to_its_periodic_image_ang": 12.8, "atoms_from_its_middle_ang": ["Mn 0.00 0.89 -0.92", "Mn 0.00 -0.89 0.92"], "nearest_slab_atoms_ang": ["Mo -2.04 2.21 -1.30", "Mo 2.04 2.21 -1.30", "Mo 0.00 -1.53 -1.48", "Te 2.22 0.23 0.66", "Te -2.22 0.23 0.66", "Te 0.00 -3.40 0.47", "Te 0.00 3.16 0.44", "Te 1.74 -0.02 -2.99", "Te -1.74 -0.02 -2.99", "Te 0.00 3.00 -3.02"]}, "heaped": {"shape": "a line", "raised_atoms": 1, "distances_between_neighbours_ang": [2.21], "each_atom's_nearest_in_the_slab_ang": ["Te 2.42, Te 2.42, Te 2.42, Mo 2.63, Mo 2.63, Mo 2.63", "Te 2.42, Te 2.42, Te 2.42, Mo 2.63, Mo 2.63, Mo 2.63"], "heights_over_the_clean_slab's_highest_atom_but_H_ang": [-2.9, -0.69], "largest_move_of_a_slab_atom_but_H_ang": 0.34, "bader_charge_e": 0.65, "atoms'_Hirshfeld_moments_muB": [2.7, -2.7], "moment_of_the_cell_muB": 0.0, "highest_filled_and_lowest_empty_level_on_the_mesh_from_the_vacuum_eV": [-4.65, -3.96], "binding_within_the_cluster_lifted_off_and_frozen_eV": 0.06, "binding_of_that_frozen_cluster_to_the_slab_eV": 2.31, "distance_to_its_periodic_image_ang": 14.2, "atoms_from_its_middle_ang": ["Mn 0.00 0.00 -1.10", "Mn 0.00 0.00 1.10"], "nearest_slab_atoms_ang": ["Te -1.99 -1.15 -1.83", "Te 0.00 2.30 1.83", "Te 1.99 -1.15 1.83", "Te -1.99 -1.15 1.83", "Te 0.00 2.30 -1.83", "Te 2.00 -1.15 -1.83", "Mo -2.07 1.19 0.00", "Mo 0.00 -2.39 0.00", "Mo 2.07 1.19 0.00"]}, "reacted": {"shape": "a line", "distances_between_neighbours_ang": [2.73], "each_atom's_nearest_in_the_slab_ang": ["Mo 2.58, Mo 2.63, Te 2.66, Te 2.66, Te 2.68, Te 2.68", "Mo 2.58, Mo 2.63, Te 2.66, Te 2.66, Te 2.68, Te 2.68"], "heights_over_the_clean_slab's_highest_atom_but_H_ang": [-1.79, -1.79], "slab_bonds_parted": {"Mo–Te": 2}, "largest_move_of_a_slab_atom_but_H_ang": 1.65, "bader_charge_e": 1.11, "atoms'_Hirshfeld_moments_muB": [3.1, 3.1], "moment_of_the_cell_muB": 6.0, "highest_filled_and_lowest_empty_level_on_the_mesh_from_the_vacuum_eV": [-4.54, -4.33], "distance_to_its_periodic_image_ang": 11.4, "atoms_from_its_middle_ang": ["Mn -0.68 -1.18 0.00", "Mn 0.68 1.18 0.00"], "nearest_slab_atoms_ang": ["Mo 2.68 2.82 0.00", "Mo -1.11 -3.73 0.00", "Mo -1.35 2.85 0.00", "Mo -3.15 -0.26 0.00", "Te -1.26 0.73 1.76", "Te -1.26 0.73 -1.76", "Te 2.58 0.75 1.84", "Te 2.58 0.75 -1.84", "Te 0.64 -2.61 1.84", "Te 0.64 -2.61 -1.84", "Mo 2.11 -1.22 0.00", "Te 0.66 3.68 1.72", "Te 0.66 3.68 -1.72", "Te -2.86 -2.41 -1.72", "Te -2.86 -2.41 1.72"]}}, "states_in_HSE06+D3(BJ)": {"flat": {"moment_of_the_cell_muB": -6.0, "highest_filled_and_lowest_empty_level_on_the_mesh_from_the_vacuum_eV": [-4.49, -3.67]}, "heaped": {"moment_of_the_cell_muB": 0.0, "highest_filled_and_lowest_empty_level_on_the_mesh_from_the_vacuum_eV": [-4.86, -3.72]}, "clean slab": {"band_edges_from_the_vacuum_on_a_3x3_mesh_through_Gamma_eV": [-5.21, -3.7]}, "D3's_part_of_heaped_less_flat_which_can_jump_with_coordination_eV": 0.2}, "lone_adatom": {"binding_against_the_free_atom_eV": {"r²SCAN+rVV10": 2.42, "PBEsol": 3.38, "rev-vdW-DF2": 2.84, "HSE06+D3(BJ)": 1.79}, "in_r²SCAN+rVV10": {"each_atom's_nearest_in_the_slab_ang": ["Mo 2.40, Mo 2.40, Mo 2.40, Te 2.70, Te 2.70, Te 2.70"], "heights_over_the_clean_slab's_highest_atom_but_H_ang": [-1.79], "largest_move_of_a_slab_atom_but_H_ang": 0.35, "bader_charge_e": 0.43, "atoms'_Hirshfeld_moments_muB": [2.6], "moment_of_the_cell_muB": 3.0, "highest_filled_and_lowest_empty_level_on_the_mesh_from_the_vacuum_eV": [-4.53, -3.94]}}, "free_atom's_unpaired_electrons": {"r²SCAN+rVV10": 5.0, "PBEsol": 5.0, "rev-vdW-DF2": 5.0, "HSE06+D3(BJ)": 5.0}, "clean_slab_in_r²SCAN+rVV10": {"band_edges_from_the_vacuum_on_a_3x3_mesh_through_Gamma_eV": [-5.07, -3.9]}, "notes_on_the_results": {"doubts": ["The lone adatom lies 1.8 Å below the slab's highest atom but H, and so in the surface or a hollow of it.", "An atom of the flat cluster lies 1.3 Å below the slab's highest atom but H, and so in the surface or a hollow of it.", "An atom of the heaped cluster lies 2.9 Å below the slab's highest atom but H, and so in the surface or a hollow of it.", "In r²SCAN+rVV10 the lone adatom has sunk into the surface, while 1 of the 2 atoms of the cluster that the energies use lies over 1.5 Å higher. So its bindings against lone adatoms include the cost of bringing those up, and don't say how atoms bind when they meet on top of the surface.", "With 2 Mn a reacted structure lies lower in r²SCAN+rVV10, so the intact ones that the energies use are only metastable."]}, "run_times": ["relaxations with a learned potential, and not DFT, 6 runs (49 to 50 atoms): 1 to 7 s each on one shared H100.", "search for a cluster's structures on the learned potential PET-MAD-S v1.6.0, 2 runs (49 to 50 atoms): 124 to 136 s each on 8 vCPUs (AMD EPYC, Intel Xeon).", "search for a cluster's structures on the learned potential PET-OMat-S v1.0.0, 2 runs (49 to 50 atoms): 65 to 99 s each on 8 vCPUs (AMD EPYC, Intel Xeon).", "r²SCAN+rVV10 points of a first look at a cluster, in the DFT code, 8 runs (49 to 50 atoms): 13 to 21 s each on one H100.", "r²SCAN+rVV10 points of a first look at a cluster (first steps chosen on PET-MAD-S v1.6.0, corrected to them), in the DFT code, 4 runs (49 to 50 atoms): 20 to 31 s each on one H100.", "r²SCAN+rVV10 points of a first look at a cluster (first steps chosen on PET-OMat-S v1.0.0, corrected to them), in the DFT code, 6 runs (49 to 50 atoms): 20 to 29 s each on one H100.", "r²SCAN+rVV10 points that relax a cluster (first steps chosen on PET-MAD-S v1.6.0, corrected to them), in the DFT code, 4 runs (49 to 50 atoms): 16 to 43 s each on one H100.", "r²SCAN+rVV10 points that relax a cluster, with the search for lower states (first steps chosen on PET-MAD-S v1.6.0, corrected to them), in the DFT code, 3 runs (49 to 50 atoms): 38 to 101 s each on one H100.", "search for a cluster's structures at the lone adatom's depth, on the learned potential PET-MAD-S v1.6.0, 2 runs (50 atoms): 56 to 90 s each on 16 vCPUs (AMD EPYC).", "search for a cluster's structures at the lone adatom's depth, on the learned potential PET-OMat-S v1.0.0, 2 runs (50 atoms): 33 to 34 s each on 16 vCPUs (Intel Xeon).", "r²SCAN+rVV10 points that relax a cluster (first steps chosen on PET-OMat-S v1.0.0, corrected to them), in the DFT code (50 atoms): 16 s on one H100.", "r²SCAN+rVV10 points that relax a cluster, with the search for lower states (first steps chosen on PET-OMat-S v1.0.0, corrected to them), in the DFT code (50 atoms): 37 s on one H100.", "PBEsol points that relax a cluster, with the search for lower states (first steps chosen on PET-MAD-S v1.6.0, corrected to them), in the DFT code, 3 runs (49 to 50 atoms): 25 to 118 s each on one H100.", "rev-vdW-DF2 points that relax a cluster, with the search for lower states (first steps chosen on PET-MAD-S v1.6.0, corrected to them), in the DFT code, 3 runs (49 to 50 atoms): 26 to 97 s each on one H100.", "rev-vdW-DF2 points that relax a cluster, with the search for lower states, in the DFT code (50 atoms): 25 s on one H100.", "HSE06+D3(BJ) single point of a cluster on its slab, with the search for lower states, in the DFT code, 3 runs (49 to 50 atoms): 45 to 136 s each on one H100.", "r²SCAN+rVV10 single points of a cluster lifted off its slab, with the search for lower states, in the DFT code, 2 runs (2 atoms): 15 to 23 s each on one H100.", "r²SCAN+rVV10 scan of a sheet's lattice constant in the DFT code (3 atoms): 17 s on 8 vCPUs (AMD EPYC).", "r²SCAN+rVV10 relaxation of a clean slab (48 atoms): 267 s on 16 vCPUs (AMD EPYC).", "test of whether clusters break a slab's bonds, on the learned potential PET-MAD-S v1.6.0 (52 atoms): 67 s on 4 vCPUs (Intel Xeon).", "test of whether clusters break a slab's bonds, on the learned potential PET-OMat-S v1.0.0 (52 atoms): 36 s on 4 vCPUs (Intel Xeon).", "drawing of a cluster's random starts, 14 runs (49 to 54 atoms): 2 to 4 s each on 4 vCPUs (AMD EPYC, Intel Xeon).", "PBEsol scan of a sheet's lattice constant in the DFT code (3 atoms): 17 s on 8 vCPUs (AMD EPYC).", "PBEsol relaxation of a clean slab, 2 runs (48 atoms): 13 to 83 s each on 16 vCPUs (AMD EPYC).", "rev-vdW-DF2 scan of a sheet's lattice constant in the DFT code (3 atoms): 22 s on 8 vCPUs (AMD EPYC).", "rev-vdW-DF2 relaxation of a clean slab, 2 runs (48 atoms): 18 to 296 s each on 16 vCPUs (AMD EPYC, Intel Xeon).", "r²SCAN+rVV10 single point of a clean slab, with the search for lower states, in the DFT code (48 atoms): 254 s on 16 vCPUs (AMD EPYC).", "r²SCAN+rVV10 states of a free atom in the DFT code (1 atoms): 39 s on 8 vCPUs (AMD EPYC).", "r²SCAN+rVV10 single point of a clean slab, for its band edges, in the DFT code (48 atoms): 7 s on one H200.", "PBEsol single point of a clean slab, with the search for lower states, in the DFT code (48 atoms): 52 s on 16 vCPUs (AMD EPYC).", "PBEsol states of a free atom in the DFT code (1 atoms): 10 s on 8 vCPUs (AMD EPYC).", "rev-vdW-DF2 single point of a clean slab, with the search for lower states, in the DFT code (48 atoms): 66 s on 16 vCPUs (AMD EPYC).", "rev-vdW-DF2 states of a free atom in the DFT code (1 atoms): 22 s on 8 vCPUs (AMD EPYC).", "HSE06+D3(BJ) single point of a clean slab, with the search for lower states, in the DFT code (48 atoms): 43 s on one H200.", "HSE06+D3(BJ) states of a free atom in the DFT code (1 atoms): 39 s on 8 vCPUs (Intel Xeon).", "HSE06+D3(BJ) single point of a clean slab, for its band edges, in the DFT code (48 atoms): 14 s on one H200."]}